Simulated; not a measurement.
{"material": "I4/mcm Ni₂B(101) on Fm-3m ScN(100)", "family": "metals on semiconductors and insulators", "design": {"substrate": "ScN", "film": "Ni2B", "fit": 1}, "method": "One abrupt interface between two stoichiometric slabs in vacuum, at 0 K, with the film strained to the substrate. Indices are on the axes of each space group's standard setting. Each crystal was relaxed beforehand in r²SCAN+rVV10 in VASP. The learned potential PET-MAD ranked its faces and endings, and with D3 chose the arrangement, and but for magnetic metals and some other magnets set the film's thinning and inner displacements and each slab's far face, which DFT holds as they are. r²SCAN+rVV10 in our DFT code (PAW, 480 eV, dipole correction) relaxed up to 6 Å on each side of the interface, and the same atoms of each slab alone, for up to three pairs of endings. The values are those of the pair with the highest work of separation less the cost of its two cuts, which is the potential's less what the bare slabs gain in DFT. Band edges are those of the unstrained bulk crystals in HSE06, plus any spin–orbit shift from r²SCAN in VASP, lined up by the atoms' potentials in each slab's middle, and followed to the interface along any field there.", "check_against_measurements": {"summary": "The barriers were compared with published measurements on 249 pairs, whatever face was measured and with a pair's two barriers related by its measured gap, and were 0.45 eV off for electrons and 0.53 for holes (root mean square), with the largest misses on wide gaps. Their differences between two substrates under one metal beat predicting none, though for electrons only narrowly without the gaps of over 5 eV, but those between two metals on one substrate didn't: they were 0.44 eV off against 0.38, though 70% of those measured at 0.2 eV or more had the right sign. The works were compared with those of 62 pairs, mostly from liquid drops on ceramics or glass and then raised by 28% (the median by which the solid metals' calculated surface energies exceed their liquids' measured surface tensions), and were 0.76 J/m² too high on average, most of all on nitrides, SiC and diamond, and their differences were worse than predicting none (1.04 against 0.54 J/m²). The dipole is unchecked. Where two metals' barriers were calculated to differ by 0.65 eV or more, the measured difference was typically a third of that, so a ranking of metals is the calculation's, and may not hold in real contacts. The 25 electron barriers that were calculated at 0.6 eV or less, with 1.5 eV or more for holes, were 0.5 eV too low on average. About a fifth of the library was added after this comparison: most of its magnets, ordered alloys and semimetals, every crystal of over 24 atoms, and those with Pr, Nd or a noble gas. Eleven electron barriers with those metals, seven of them Cr's, were then 0.77 eV off, or 0.43 without Cr on BN, which was 2.2 eV too low. Three more were stopped unfinished.", "properties": {"electron barrier": {"bar": "missed, with an error in a change of substrate of 0.63 eV, against a bar of 0.40 and 1.31 for predicting no change", "least_change_taken_as_resolved": "0.65 eV"}, "hole barrier": {"bar": "missed, with an error in a change of substrate of 0.80 eV, against a bar of 0.40 and 1.71 for predicting no change", "least_change_taken_as_resolved": "0.8 eV"}}, "failed": {"a barrier's change between two metals on one substrate": "an error of 0.44 eV, against a bar of 0.40 and 0.38 for predicting no change", "work of separation": "an error in a change of 1.04 J/m², against a bar of 0.45 and 0.54 for predicting no change"}}, "known_limit": "Against measurements of liquid metals on crystals with a gap, this method's works of separation did worse than predicting no change. They are those of ideal, clean faces, and can be many times the measured ones, above all on diamond, SiC and nitrides. Our DFT code often warns that a k-mesh, which is shifted off Γ, lacks the crystal's symmetry. For 107 bulk crystals with that warning, the HSE06 gaps were within 0.1 eV of VASP's. Its effect on the slabs is untested.", "warnings": ["Nothing tests how far the two crystals would react in time, or whether this interface could be grown. Other faces, endings or oxygen contents can give very different values."], "caution": "Some of these results are doubtful; see the notes after them.", "substrate": {"formula": "ScN", "space_group": "Fm-3m", "lattice_lengths_A": [4.503, 4.503, 4.503], "face": "(100)", "cells_in_the_ending": 1, "outer_planes_before_relaxing": "ScN, ScN at 2.3 Å", "on_the_relaxed_bare_face": "each element's outermost atom lies at a depth of 0.0 Å for N and 0.0 Å for Sc", "hse06_gap_eV": 0.92, "r2scan_rvv10_gap_without_spin_orbit_coupling_eV": 0.32, "spin_orbit_coupling_included": false, "bare_ionisation_energy_eV": 4.22, "bare_electron_affinity_eV": 3.3}, "film": {"formula": "Ni2B", "space_group": "I4/mcm", "lattice_lengths_A": [4.922, 4.922, 4.195], "face": "(101)", "cells_in_the_ending": 1, "outer_planes_before_relaxing": "NiB, Ni at 0.5 Å, NiB at 1.7 Å, Ni at 2.1 Å", "on_the_relaxed_bare_face": "each element's outermost atom lies at a depth of 0.0 Å for Ni and 0.2 Å for B", "note": "The lattice lengths are the unstrained crystal's, and the bare levels the strained film's.", "bare_work_function_eV": 5.02}, "fit": "4 cells of Ni₂B(101) on 6 of ScN(100), with [10-1] along [011], in 60.8 Å² and 204 atoms; the film is strained by −1.5% and −3.0% in the plane and +2.8% along its normal", "values": {"electron_barrier_eV": 0.13, "hole_barrier_eV": 0.79, "work_of_separation_J_per_m2": 2.62, "shortest_distance_across_A": 1.95, "interface_dipole_eV": 1.59}, "standard_errors": {"electron_barrier_eV": 0.2, "hole_barrier_eV": 0.2, "interface_dipole_eV": 0.2}, "definitions": {"electron_barrier_eV": "The substrate's conduction edge less the Fermi level.", "hole_barrier_eV": "The Fermi level less the substrate's valence edge.", "work_of_separation_J_per_m2": "The energy to part the interface into two relaxed slabs, with the film still strained.", "shortest_distance_across_A": "The shortest distance between an atom of the substrate and one of the film.", "interface_dipole_eV": "How far joining raises the film's levels against the substrate's, from where a common vacuum level puts them.", "standard_errors": "Rough allowances for tied endings, a field in a slab, charge in r²SCAN's bands or a semimetal's gap on the k-mesh. They aren't statistical, and leave out the method's own error."}, "search": ["the learned potential PET-MAD, with D3's dispersion, relaxed 32 placings, and has a work of separation of 2.79 J/m² for this one", "ScN ends, before relaxing and in one cell of its face, in ScN, ScN at 2.3 Å", "Ni₂B ends, before relaxing and in one cell of its face, in NiB, Ni at 0.5 Å, NiB at 1.7 Å, Ni at 2.1 Å"], "other_endings": [], "bonding": "shortest distance across 1.95 Å (Ni–N, the film's atom first); contacts within 1.17 times their covalent radii and 0.7 Å of both atoms' shortest: Ni–N 9.9 per nm² at 1.95–2.11 Å, B–Sc 6.6 per nm² at 2.47–2.74 Å, Ni–Sc 11.5 per nm² at 2.56–3.20 Å", "structure": {"cell_A": [[6.369, 0.0, 0.0], [0.0, 9.553, 0.0], [0.0, 0.0, 46.08]], "symbols": "Sc N Sc N Sc N Sc N Sc N Sc N Sc N Sc N Sc N Sc N Sc N Sc N Sc N Sc N Sc N Sc N Sc N Sc N Sc N Sc N Sc N Sc N Sc N Sc N Sc N Sc N Sc N Sc N Sc N Sc N Sc N Sc N Sc N Sc N Sc N Sc N Sc N Sc N Sc N Sc N Sc N Sc N Sc N Sc N Sc N Sc N Sc N Sc N Sc N Sc N Sc N Sc N Sc N Sc N Sc N Sc N Sc N Sc N Sc N Sc N Ni B Ni Ni B Ni Ni B Ni Ni B Ni Ni B Ni Ni B Ni Ni B Ni Ni B Ni Ni B Ni Ni B Ni Ni B Ni Ni B Ni Ni B Ni Ni B Ni Ni B Ni Ni B Ni Ni B Ni Ni B Ni Ni B Ni Ni B Ni Ni B Ni Ni B Ni Ni B Ni Ni B Ni Ni B Ni Ni B Ni Ni B Ni Ni B Ni", "substrate_atoms": 120, "positions_from_the_learned_potential_A": [[1.59, 1.59, 6.94], [0.0, 9.55, 6.91], [0.0, 0.0, 9.11], [1.59, 1.59, 9.1], [1.59, 1.59, 11.33], [0.0, 0.0, 11.33], [0.0, 0.0, 13.58], [1.59, 1.59, 13.58], [1.59, 1.59, 15.83], [0.0, 0.0, 15.83], [0.0, -0.0, 18.09], [1.59, 1.59, 18.09], [1.59, 1.59, 20.34], [0.0, -0.0, 20.34], [0.0, 9.55, 22.56], [1.59, 1.59, 22.55], [1.59, 1.59, 24.77], [6.37, 9.54, 24.8], [6.36, 0.02, 27.05], [1.56, 1.62, 26.93], [1.59, 4.78, 6.94], [0.0, 3.18, 6.91], [0.0, 3.18, 9.11], [1.59, 4.78, 9.1], [1.59, 4.78, 11.33], [-0.0, 3.18, 11.33], [0.0, 3.18, 13.58], [1.59, 4.78, 13.58], [1.59, 4.78, 15.83], [0.0, 3.18, 15.83], [0.0, 3.18, 18.09], [1.59, 4.78, 18.09], [1.59, 4.78, 20.34], [0.0, 3.18, 20.34], [0.0, 3.19, 22.55], [1.59, 4.78, 22.55], [1.6, 4.78, 24.76], [6.36, 3.19, 24.73], [6.36, 3.21, 26.89], [1.58, 4.76, 26.92], [1.59, 7.96, 6.94], [0.0, 6.37, 6.91], [0.0, 6.37, 9.11], [1.59, 7.96, 9.1], [1.59, 7.96, 11.33], [-0.0, 6.37, 11.33], [0.0, 6.37, 13.58], [1.59, 7.96, 13.58], [1.59, 7.96, 15.83], [0.0, 6.37, 15.83], [0.0, 6.37, 18.09], [1.59, 7.96, 18.09], [1.59, 7.96, 20.34], [0.0, 6.37, 20.34], [0.0, 6.37, 22.56], [1.59, 7.97, 22.57], [1.59, 7.98, 24.8], [0.01, 6.38, 24.8], [0.02, 6.34, 26.98], [1.63, 8.05, 27.03], [4.78, 1.59, 6.94], [3.18, 9.55, 6.91], [3.19, 0.0, 9.11], [4.78, 1.59, 9.1], [4.78, 1.59, 11.33], [3.18, -0.0, 11.33], [3.18, 0.0, 13.58], [4.78, 1.59, 13.58], [4.78, 1.59, 15.83], [3.18, 0.0, 15.83], [3.18, -0.0, 18.09], [4.78, 1.59, 18.09], [4.78, 1.59, 20.34], [3.18, -0.0, 20.34], [3.19, 9.55, 22.56], [4.78, 1.59, 22.55], [4.78, 1.59, 24.76], [3.2, 9.55, 24.78], [3.23, 0.03, 26.94], [4.79, 1.6, 26.92], [4.78, 4.78, 6.94], [3.18, 3.18, 6.91], [3.19, 3.18, 9.11], [4.78, 4.78, 9.1], [4.78, 4.78, 11.33], [3.18, 3.18, 11.33], [3.18, 3.18, 13.58], [4.78, 4.78, 13.58], [4.78, 4.78, 15.83], [3.18, 3.18, 15.83], [3.18, 3.18, 18.09], [4.78, 4.78, 18.09], [4.78, 4.78, 20.34], [3.18, 3.18, 20.34], [3.18, 3.18, 22.55], [4.77, 4.78, 22.55], [4.76, 4.78, 24.77], [3.18, 3.18, 24.76], [3.17, 3.15, 26.96], [4.75, 4.75, 26.92], [4.78, 7.96, 6.94], [3.18, 6.37, 6.91], [3.19, 6.37, 9.11], [4.78, 7.96, 9.1], [4.78, 7.96, 11.33], [3.18, 6.37, 11.33], [3.18, 6.37, 13.58], [4.78, 7.96, 13.58], [4.78, 7.96, 15.83], [3.18, 6.37, 15.83], [3.18, 6.37, 18.09], [4.78, 7.96, 18.09], [4.78, 7.96, 20.34], [3.18, 6.37, 20.34], [3.18, 6.37, 22.56], [4.78, 7.96, 22.56], [4.79, 7.95, 24.8], [3.18, 6.38, 24.78], [3.15, 6.36, 26.99], [4.78, 7.87, 27.03], [2.85, 1.92, 39.17], [1.55, 3.51, 38.94], [3.44, 4.35, 38.78], [1.48, 5.1, 37.65], [0.2, 3.47, 37.4], [2.09, 2.71, 37.08], [3.33, 4.31, 35.97], [5.23, 3.52, 35.74], [0.75, 4.31, 35.48], [1.98, 2.69, 34.35], [3.88, 3.49, 34.09], [2.6, 5.08, 33.84], [0.66, 4.3, 32.7], [2.56, 3.51, 32.45], [4.43, 4.32, 32.2], [2.45, 5.05, 31.09], [1.21, 3.43, 30.66], [3.13, 2.78, 30.43], [4.57, 4.53, 28.86], [6.29, 3.42, 29.35], [1.7, 4.45, 28.85], [2.85, 6.69, 39.17], [1.55, 8.28, 38.94], [3.44, 9.12, 38.78], [1.48, 0.32, 37.65], [0.2, 8.25, 37.4], [2.09, 7.48, 37.08], [3.33, 9.09, 35.97], [5.23, 8.29, 35.74], [0.75, 9.09, 35.48], [1.98, 7.47, 34.35], [3.88, 8.26, 34.09], [2.6, 0.31, 33.84], [0.63, 9.1, 32.72], [2.54, 8.29, 32.49], [4.44, 9.11, 32.21], [2.47, 0.32, 31.09], [1.2, 8.28, 30.87], [3.12, 7.51, 30.64], [4.39, 9.17, 29.51], [6.29, 8.31, 29.46], [1.8, 8.9, 28.94], [6.03, 4.3, 39.17], [4.73, 5.89, 38.94], [0.25, 6.74, 38.78], [4.66, 7.48, 37.65], [3.39, 5.86, 37.4], [5.28, 5.1, 37.08], [0.14, 6.7, 35.97], [2.04, 5.9, 35.74], [3.94, 6.7, 35.48], [5.17, 5.08, 34.35], [0.7, 5.88, 34.09], [5.78, 7.47, 33.84], [3.84, 6.69, 32.74], [5.74, 5.88, 32.49], [1.26, 6.69, 32.24], [5.65, 7.44, 31.16], [4.37, 5.83, 30.7], [6.23, 5.06, 30.57], [1.15, 6.7, 29.58], [3.07, 5.9, 29.43], [4.88, 6.97, 28.94], [6.03, 9.08, 39.17], [4.73, 1.12, 38.94], [0.25, 1.96, 38.78], [4.66, 2.71, 37.65], [3.39, 1.09, 37.4], [5.28, 0.32, 37.08], [0.14, 1.92, 35.97], [2.04, 1.13, 35.74], [3.94, 1.92, 35.48], [5.17, 0.31, 34.35], [0.7, 1.1, 34.09], [5.78, 2.69, 33.84], [3.82, 1.93, 32.67], [5.74, 1.14, 32.44], [1.27, 1.95, 32.18], [5.65, 2.7, 31.06], [4.4, 1.15, 30.78], [0.03, 0.42, 30.52], [1.34, 1.88, 28.89], [3.1, 1.08, 29.36], [4.96, 1.92, 28.85]], "relaxed_positions_A": [[1.59, 1.59, 6.94], [0.0, 9.55, 6.91], [0.0, 0.0, 9.11], [1.59, 1.59, 9.1], [1.59, 1.59, 11.33], [0.0, 0.0, 11.33], [0.0, 0.0, 13.58], [1.59, 1.59, 13.58], [1.59, 1.59, 15.83], [0.0, 0.0, 15.83], [0.0, 0.0, 18.09], [1.59, 1.59, 18.09], [1.59, 1.59, 20.34], [0.0, 0.0, 20.34], [0.0, 9.55, 22.58], [1.59, 1.59, 22.57], [1.59, 1.59, 24.8], [6.37, 9.54, 24.83], [6.36, 0.01, 27.09], [1.57, 1.62, 26.98], [1.59, 4.78, 6.94], [0.0, 3.18, 6.91], [0.0, 3.18, 9.11], [1.59, 4.78, 9.1], [1.59, 4.78, 11.33], [0.0, 3.18, 11.33], [0.0, 3.18, 13.58], [1.59, 4.78, 13.58], [1.59, 4.78, 15.83], [0.0, 3.18, 15.83], [0.0, 3.18, 18.09], [1.59, 4.78, 18.09], [1.59, 4.78, 20.34], [0.0, 3.18, 20.34], [-0.0, 3.19, 22.57], [1.59, 4.78, 22.57], [1.6, 4.78, 24.79], [6.37, 3.19, 24.77], [6.36, 3.21, 26.93], [1.59, 4.75, 26.96], [1.59, 7.96, 6.94], [0.0, 6.37, 6.91], [0.0, 6.37, 9.11], [1.59, 7.96, 9.1], [1.59, 7.96, 11.33], [0.0, 6.37, 11.33], [0.0, 6.37, 13.58], [1.59, 7.96, 13.58], [1.59, 7.96, 15.83], [0.0, 6.37, 15.83], [0.0, 6.37, 18.09], [1.59, 7.96, 18.09], [1.59, 7.96, 20.34], [0.0, 6.37, 20.34], [0.0, 6.37, 22.57], [1.59, 7.97, 22.58], [1.59, 7.98, 24.83], [0.01, 6.38, 24.83], [0.03, 6.34, 27.03], [1.64, 8.06, 27.07], [4.78, 1.59, 6.94], [3.18, 9.55, 6.91], [3.19, 0.0, 9.11], [4.78, 1.59, 9.1], [4.78, 1.59, 11.33], [3.18, 0.0, 11.33], [3.18, 0.0, 13.58], [4.78, 1.59, 13.58], [4.78, 1.59, 15.83], [3.18, 0.0, 15.83], [3.18, 0.0, 18.09], [4.78, 1.59, 18.09], [4.78, 1.59, 20.34], [3.18, 0.0, 20.34], [3.19, 9.55, 22.57], [4.78, 1.59, 22.57], [4.79, 1.59, 24.79], [3.2, 9.55, 24.82], [3.23, 0.04, 26.99], [4.8, 1.61, 26.97], [4.78, 4.78, 6.94], [3.18, 3.18, 6.91], [3.19, 3.18, 9.11], [4.78, 4.78, 9.1], [4.78, 4.78, 11.33], [3.18, 3.18, 11.33], [3.18, 3.18, 13.58], [4.78, 4.78, 13.58], [4.78, 4.78, 15.83], [3.18, 3.18, 15.83], [3.18, 3.18, 18.09], [4.78, 4.78, 18.09], [4.78, 4.78, 20.34], [3.18, 3.18, 20.34], [3.18, 3.18, 22.57], [4.78, 4.78, 22.57], [4.76, 4.78, 24.8], [3.18, 3.18, 24.79], [3.18, 3.16, 27.0], [4.76, 4.74, 26.97], [4.78, 7.96, 6.94], [3.18, 6.37, 6.91], [3.19, 6.37, 9.11], [4.78, 7.96, 9.1], [4.78, 7.96, 11.33], [3.18, 6.37, 11.33], [3.18, 6.37, 13.58], [4.78, 7.96, 13.58], [4.78, 7.96, 15.83], [3.18, 6.37, 15.83], [3.18, 6.37, 18.09], [4.78, 7.96, 18.09], [4.78, 7.96, 20.34], [3.18, 6.37, 20.34], [3.19, 6.37, 22.57], [4.78, 7.96, 22.58], [4.79, 7.95, 24.82], [3.18, 6.37, 24.82], [3.15, 6.37, 27.03], [4.78, 7.87, 27.07], [2.84, 1.92, 39.24], [1.53, 3.52, 39.01], [3.42, 4.36, 38.85], [1.47, 5.11, 37.71], [0.19, 3.48, 37.47], [2.08, 2.72, 37.15], [3.32, 4.32, 36.04], [5.21, 3.52, 35.8], [0.74, 4.32, 35.55], [1.97, 2.7, 34.42], [3.87, 3.5, 34.16], [2.58, 5.09, 33.91], [0.65, 4.3, 32.76], [2.55, 3.51, 32.52], [4.42, 4.32, 32.26], [2.44, 5.05, 31.12], [1.2, 3.43, 30.71], [3.12, 2.78, 30.5], [4.6, 4.55, 28.91], [6.29, 3.42, 29.4], [1.67, 4.46, 28.89], [2.84, 6.7, 39.24], [1.53, 8.29, 39.01], [3.42, 9.13, 38.85], [1.47, 0.33, 37.71], [0.19, 8.26, 37.47], [2.08, 7.49, 37.15], [3.32, 9.1, 36.04], [5.21, 8.3, 35.8], [0.74, 9.1, 35.55], [1.97, 7.48, 34.42], [3.87, 8.27, 34.16], [2.58, 0.32, 33.91], [0.62, 9.1, 32.77], [2.53, 8.3, 32.55], [4.44, 9.1, 32.28], [2.47, 0.33, 31.15], [1.19, 8.28, 30.94], [3.11, 7.5, 30.7], [4.39, 9.17, 29.58], [6.29, 8.31, 29.52], [1.79, 8.89, 29.01], [6.02, 4.31, 39.24], [4.72, 5.9, 39.01], [0.24, 6.74, 38.85], [4.65, 7.49, 37.71], [3.37, 5.87, 37.47], [5.27, 5.1, 37.15], [0.13, 6.71, 36.04], [2.03, 5.91, 35.8], [3.92, 6.71, 35.55], [5.16, 5.09, 34.42], [0.69, 5.88, 34.16], [5.77, 7.48, 33.91], [3.83, 6.69, 32.79], [5.73, 5.88, 32.57], [1.25, 6.69, 32.29], [5.64, 7.44, 31.2], [4.37, 5.84, 30.77], [6.22, 5.07, 30.64], [1.14, 6.7, 29.62], [3.07, 5.89, 29.47], [4.87, 6.99, 28.98], [6.02, 9.09, 39.24], [4.72, 1.13, 39.01], [0.24, 1.97, 38.85], [4.65, 2.72, 37.71], [3.37, 1.1, 37.47], [5.27, 0.33, 37.15], [0.13, 1.93, 36.04], [2.03, 1.14, 35.8], [3.92, 1.93, 35.55], [5.16, 0.32, 34.42], [0.69, 1.11, 34.16], [5.77, 2.7, 33.91], [3.82, 1.93, 32.73], [5.73, 1.14, 32.51], [1.26, 1.95, 32.25], [5.66, 2.7, 31.12], [4.4, 1.15, 30.85], [0.03, 0.43, 30.58], [1.37, 1.89, 28.93], [3.1, 1.07, 29.42], [4.94, 1.91, 28.9]], "largest_force_eV_per_A": 0.015}, "notes_on_the_results": {"warnings": ["The Fermi level has reached r²SCAN's own conduction band, whose carriers hold it back, so the barriers are less sure. The edges are read just behind the relaxed atoms."]}, "run_times": ["structure search with the learned potential PET-MAD and D3 (204 atoms): 371 s on 16 vCPUs (AMD EPYC).", "r²SCAN+rVV10 potentials and edges of a bulk crystal in our DFT code (2 atoms): 3 s on 16 vCPUs (AMD EPYC).", "HSE06 band edges of a bulk crystal in our DFT code (2 atoms): 4 s on 16 vCPUs (AMD EPYC).", "r²SCAN+rVV10 relaxation of a slab in our DFT code, 3 runs (84 to 204 atoms): 77 to 580 s each on 16 vCPUs (AMD EPYC).", "r²SCAN+rVV10 single point of a slab in our DFT code (204 atoms): 376 s on 60 vCPUs (AMD EPYC).", "r²SCAN+rVV10 single point of a slab in our DFT code, 2 runs (84 to 120 atoms): 92 to 136 s each on 16 vCPUs (AMD EPYC)."]}